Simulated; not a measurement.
{"property": "nucleation of a metal on a surface: a small cluster, flat against heaped", "metal": "Ag", "atoms": 4, "substrate": "β-Si₃N₄(10-10) with 4.5 NH₂ and 4.5 NH per nm²", "series": ["Ag clusters on β-Si₃N₄(10-10) with 4.5 NH₂ and 4.5 NH per nm², by the number of atoms", "Clusters of 4 atoms on β-Si₃N₄(10-10) with 4.5 NH₂ and 4.5 NH per nm², by the metal", "Clusters of 4 Ag atoms, by the substrate"], "slab": "The slab was cut from the bulk crystal, with six planes of Si. Its lowest layers are held at the bulk's places, and their cut bonds are capped with H. Its top was annealed with the learned potential PET-MAD-S 1.6, and r²SCAN+rVV10 then chose among several forms. Its cell has 120 atoms.", "method": "Plane-wave PAW DFT, with a dipole correction, a 2×2 k-mesh and 0.03 eV of Gaussian smearing, from which the energies are extrapolated to none. r²SCAN+rVV10 (cutoff 510 eV) chose the structures. PBEsol (510 eV) and rev-vdW-DF2 (510 eV) relaxed those again wherever they give a value, with no wider search. All are on r²SCAN+rVV10's lattice. HSE06+D3(BJ) (510 eV) gives single points on r²SCAN+rVV10's structures. In the DFT code each final energy had a search for lower electronic states with collinear spins, which doesn't try every magnetic order. There is no spin–orbit, zero-point or thermal term, and no vibrations were calculated. The free atom is in each method's lowest state, which needn't be the real atom's.", "search": "The learned potentials PET-MAD-S v1.6.0 and PET-OMat-S v1.0.0 (with D3) and a third one relaxed 490 random, grown and altered starts, and any that split or came within 4.3 Å of its periodic image was dropped. r²SCAN+rVV10 at 450 eV on a 1×1 k-mesh shifted off Γ began to relax 17 of their low structures, and went on with 8, of which 3 had the full settings. A potential also chose some of the relaxations' steps, but every structure here ends on DFT's own forces (at most 0.06 eV/Å, or 0.08 in the other relaxed methods).", "definitions": "A cluster is heaped if an atom sits on top of others, or stands over 1.2 Å above one and clearly further from the slab, so an upright one counts. Any other is called flat, and can be tilted, puckered or even three-dimensional. Either may be a saddle. One under which a bond of the slab has parted counts apart, as reacted. Reactions, alloying and defects weren't searched for. But for their difference, the energies are of the lower of flat and heaped, and a positive binding is a gain.", "known_errors": "This method missed our own marks against measurements. In r²SCAN+rVV10, dimers' binding on metals had a median error of 47% (0.09 eV; always guessing the measured median gives 34%), too strong in 6 of 14, with the right sign in 10 of 11 changes over 0.1 eV. Lone atoms' binding, nearly all on metals, had a median error of 26% (0.53 eV; always guessing the measured median gives 15%), too strong in 21 of 26, with the right sign in 48 of 62 changes over 0.1 eV. Whether the flat cluster of six is the lower gave the observed wetting in 50 of 59 pairs, and wrongly said 'wets' in 9 and 'does not wet' in 0, while guessing that metals alone are wetted gets 50. No nitride, silica or passivated face was among these. A search of twice the effort from another seed, on 25 random pairs of this sort, ended over 0.1 eV lower for 8 of 129 structures and as much higher for 1 (by at most 1.2 eV, or 11% of that one's binding against free atoms). It found 6 forms that the first hadn't, and missed 3. With a denser mesh (and a metal one layer thicker) or a wider sheet, the binding per atom of 12 clusters of four against free atoms moved by at most 0.09 eV (2%). Heaped less flat moved by at most 0.11 eV (10% of its mean size), but for one case whose new search missed the lowest heap, by 2.0 eV.", "doubts": ["Some of these results are doubtful; see the notes after them."], "energies_eV": {"heaped less flat, for the whole cluster (positive if flat is lower)": {"r²SCAN+rVV10": 0.32, "PBEsol": 0.3, "rev-vdW-DF2": 0.42, "HSE06+D3(BJ)": 0.38}, "binding per atom, against lone adatoms": {"r²SCAN+rVV10": 1.25, "PBEsol": 1.37, "rev-vdW-DF2": 1.25, "HSE06+D3(BJ)": 1.23}, "binding of the last atom, against a lone adatom": {"r²SCAN+rVV10": 1.76, "PBEsol": 1.95, "rev-vdW-DF2": 1.83}, "energy per atom over the bulk metal": {"r²SCAN+rVV10": 1.2, "PBEsol": 1.18, "rev-vdW-DF2": 0.98}, "binding per atom, against free atoms": {"r²SCAN+rVV10": 1.97, "PBEsol": 1.91, "rev-vdW-DF2": 1.79, "HSE06+D3(BJ)": 1.83}, "binding against two clusters, of 2 and 2 atoms": {"r²SCAN+rVV10": 0.66, "PBEsol": 0.64, "rev-vdW-DF2": 0.63, "HSE06+D3(BJ)": 0.67}}, "agreement_on_the_sign": {"heaped less flat, for the whole cluster (positive if flat is lower)": "all 4 methods agree", "binding per atom, against lone adatoms": "all 4 methods agree"}, "structures_in_r²SCAN+rVV10": {"surface_cell_ang": [[11.56, 0.0], [-1.57, 11.45]], "flat": {"shape": "planar", "raised_atoms": 0, "distances_between_neighbours_ang": [2.71, 2.71, 2.71, 2.71, 2.72], "each_atom's_nearest_in_the_slab_ang": ["H 2.56, H 2.86", "N 2.32", "N 2.28", "H 2.56, H 2.84"], "heights_over_the_clean_slab's_highest_atom_but_H_ang": [1.13, 0.57, 0.63, 1.15], "largest_move_of_a_slab_atom_but_H_ang": 0.43, "bader_charge_e": -0.09, "atoms'_Hirshfeld_moments_muB": [0.0, 0.0, 0.0, 0.0], "moment_of_the_cell_muB": 0.0, "highest_filled_and_lowest_empty_level_on_the_mesh_from_the_vacuum_eV": [-4.24, -2.4], "binding_within_the_cluster_lifted_off_and_frozen_eV": 4.91, "binding_of_that_frozen_cluster_to_the_slab_eV": 2.96, "distance_to_its_periodic_image_ang": 8.6, "atoms_from_its_middle_ang": ["Ag -1.72 1.52 0.26", "Ag 0.89 1.01 -0.30", "Ag -0.89 -1.02 -0.24", "Ag 1.72 -1.51 0.28"], "nearest_slab_atoms_ang": ["N -2.36 -2.67 -0.81", "N 2.35 2.74 -0.83", "H 1.02 -1.19 -2.16", "H -1.27 0.80 -2.16", "H 1.86 3.55 -0.43", "H -1.99 -3.54 -0.44", "H -3.27 -2.44 -0.43", "H 3.23 2.58 -0.36", "H 3.74 0.34 -0.48", "H -0.42 3.96 -0.49", "H -3.19 2.47 -2.19", "H 3.00 -2.93 -2.15", "H -4.06 -0.47 -0.35", "N 1.50 1.78 -3.31", "H 0.07 -4.19 -0.30", "Si -2.42 -2.73 -2.56"]}, "heaped": {"shape": "three-dimensional", "raised_atoms": 1, "distances_between_neighbours_ang": [2.55, 2.64, 2.71, 2.72], "each_atom's_nearest_in_the_slab_ang": ["N 2.38, H 2.61, H 2.66, H 2.69", "N 2.31, H 2.45", "N 2.33, H 2.50, H 2.67", "H 2.93, H 3.09, H 3.33"], "heights_over_the_clean_slab's_highest_atom_but_H_ang": [0.62, 0.64, -0.01, 1.62], "largest_move_of_a_slab_atom_but_H_ang": 0.43, "bader_charge_e": -0.14, "atoms'_Hirshfeld_moments_muB": [0.0, 0.0, 0.0, 0.0], "moment_of_the_cell_muB": 0.0, "highest_filled_and_lowest_empty_level_on_the_mesh_from_the_vacuum_eV": [-3.81, -2.09], "binding_within_the_cluster_lifted_off_and_frozen_eV": 4.48, "binding_of_that_frozen_cluster_to_the_slab_eV": 3.07, "distance_to_its_periodic_image_ang": 7.7, "atoms_from_its_middle_ang": ["Ag -0.34 2.06 -0.10", "Ag -2.01 0.02 -0.08", "Ag 1.84 -1.75 -0.73", "Ag 0.50 -0.33 0.90"], "nearest_slab_atoms_ang": ["N -3.29 -1.82 -0.65", "N 2.37 -2.17 -2.95", "N 1.40 3.59 -0.67", "H -2.04 1.53 -2.01", "H 3.08 -2.84 -2.61", "H -0.94 4.64 -0.30", "H 0.02 -0.27 -1.99", "H 2.17 3.02 -0.31", "H -4.21 -1.65 -0.27", "H -2.85 -2.66 -0.26", "H 3.06 0.82 -0.40", "H 1.35 4.46 -0.16", "H -0.78 -3.19 -0.22", "N 0.60 2.60 -3.15", "N 0.13 -0.21 -3.00", "H -5.25 0.29 -0.09", "Si -3.33 -1.89 -2.40", "H 4.94 -0.60 -0.38", "Si 3.32 -0.88 -3.62", "N -2.10 1.72 -3.01"]}}, "states_in_HSE06+D3(BJ)": {"flat": {"moment_of_the_cell_muB": 0.0, "highest_filled_and_lowest_empty_level_on_the_mesh_from_the_vacuum_eV": [-4.25, -2.13]}, "heaped": {"moment_of_the_cell_muB": 0.0, "highest_filled_and_lowest_empty_level_on_the_mesh_from_the_vacuum_eV": [-3.8, -1.81]}, "clean slab": {"band_edges_from_the_vacuum_on_a_2x2_mesh_through_Gamma_eV": [-5.44, -0.76]}, "D3's_part_of_heaped_less_flat_which_can_jump_with_coordination_eV": -0.1}, "lone_adatom": {"binding_against_the_free_atom_eV": {"r²SCAN+rVV10": 0.72, "PBEsol": 0.54, "rev-vdW-DF2": 0.54, "HSE06+D3(BJ)": 0.6}, "in_r²SCAN+rVV10": {"each_atom's_nearest_in_the_slab_ang": ["N 2.37, H 2.54, H 2.64"], "heights_over_the_clean_slab's_highest_atom_but_H_ang": [0.55], "largest_move_of_a_slab_atom_but_H_ang": 0.1, "bader_charge_e": -0.06, "atoms'_Hirshfeld_moments_muB": [0.7], "moment_of_the_cell_muB": 1.0, "highest_filled_and_lowest_empty_level_on_the_mesh_from_the_vacuum_eV": [-3.68, -2.43]}}, "free_atom's_unpaired_electrons": {"r²SCAN+rVV10": 1.0, "PBEsol": 1.0, "rev-vdW-DF2": 1.0, "HSE06+D3(BJ)": 1.0}, "bulk_metal_cohesive_energy_eV": {"r²SCAN+rVV10": 3.17, "PBEsol": 3.09, "rev-vdW-DF2": 2.77}, "clean_slab_in_r²SCAN+rVV10": {"band_edges_from_the_vacuum_on_a_2x2_mesh_through_Gamma_eV": [-4.8, -0.71]}, "other_runs": "Those of the lone adatom, the clean slab and the other references are in this pair's record of two atoms, and each smaller cluster's in its own.", "notes_on_the_results": {"doubts": ["Under the heaped cluster of 3, a slab atom over 4.5 Å away moved by 1.0 Å, so its energy may include a change of the surface itself."]}, "run_times": ["relaxations with a learned potential, and not DFT, 5 runs (124 atoms): 1 to 38 s each on one shared H100.", "search for a cluster's structures on the learned potential PET-MAD-S v1.6.0 (124 atoms): 1,394 s on 8 vCPUs (Intel Xeon).", "search for a cluster's structures on the learned potential PET-OMat-S v1.0.0 (124 atoms): 843 s on 8 vCPUs (AMD EPYC).", "r²SCAN+rVV10 points of a first look at a cluster, in the DFT code, 8 runs (124 atoms): 11 to 26 s each on one H100.", "r²SCAN+rVV10 points of a first look at a cluster (first steps chosen on PET-MAD-S v1.6.0, corrected to them), in the DFT code, 5 runs (124 atoms): 21 to 53 s each on one H100.", "r²SCAN+rVV10 points of a first look at a cluster (first steps chosen on PET-OMat-S v1.0.0, corrected to them), in the DFT code, 4 runs (124 atoms): 19 to 28 s each on one H100.", "r²SCAN+rVV10 points that relax a cluster, in the DFT code, 4 runs (124 atoms): 10 to 11 s each on one H100.", "r²SCAN+rVV10 points that relax a cluster (first steps chosen on PET-MAD-S v1.6.0, corrected to them), in the DFT code, 2 runs (124 atoms): 16 to 30 s each on one H100.", "r²SCAN+rVV10 points that relax a cluster (first steps chosen on PET-OMat-S v1.0.0, corrected to them), in the DFT code, 2 runs (124 atoms): 22 to 26 s each on one H100.", "r²SCAN+rVV10 points that relax a cluster, with the search for lower states, in the DFT code, 2 runs (124 atoms): 22 to 25 s each on one H100.", "r²SCAN+rVV10 points that relax a cluster, with the search for lower states (first steps chosen on PET-OMat-S v1.0.0, corrected to them), in the DFT code (124 atoms): 27 s on one H100.", "PBEsol points that relax a cluster, with the search for lower states, in the DFT code (124 atoms): 18 s on one H100.", "rev-vdW-DF2 points that relax a cluster, with the search for lower states, in the DFT code (124 atoms): 24 s on one H100.", "HSE06+D3(BJ) single point of a cluster on its slab, with the search for lower states, in the DFT code, 2 runs (124 atoms): 48 s each on one H100.", "r²SCAN+rVV10 single points of a cluster lifted off its slab, with the search for lower states, in the DFT code, 2 runs (4 atoms): 11 s each on one H100.", "PBEsol points that relax a cluster, with the search for lower states (first steps chosen on PET-OMat-S v1.0.0, corrected to them), in the DFT code (124 atoms): 23 s on one H100.", "rev-vdW-DF2 points that relax a cluster, with the search for lower states (first steps chosen on PET-OMat-S v1.0.0, corrected to them), in the DFT code (124 atoms): 43 s on one H100."]}